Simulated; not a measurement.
{"formula": "Rb2BeH4", "space_group": "Pnma", "property": "Bader charges", "method": {"name": "r²SCAN, with Bader's analysis of the density", "program": "our DFT code", "known_error": "In our tests on over 100 crystals, our DFT code's and VASP's mean charges of an element differed by 0.01 e in the median, and by about 0.3 e at most, in perchlorates, where our DFT code's match a calculation with all the electrons."}, "notes": ["A Bader charge is not an oxidation state: in a salt it's usually smaller, and in an alloy it also counts how the atoms share the space.", "Our own script averages the atoms' charges, and gives any maximum of the density on a bond between two like atoms of a non-metal or metalloid to those atoms.", "The remaining notes are on the crystal's structure and ground state.", "The gap in r²SCAN is typically 20 to 30% too narrow, by our tests."], "values": {"mean_charges_e": {"Rb": 0.81, "Be": 1.61, "H": -0.81}, "mean_basin_volumes_Å3": {"Rb": 27.8, "Be": 2.2, "H": 14.5}}, "structure": {"cell": {"a": 7.934, "b": 5.773, "c": 10.103}, "sites": [["Rb", "4c", 0.0158, 0.25, 0.1823], ["Rb", "4c", 0.344, 0.25, 0.9033], ["Be", "4c", 0.2524, 0.25, 0.585], ["H", "4c", 0.1947, 0.25, 0.4473], ["H", "4c", 0.436, 0.25, 0.5946], ["H", "8d", 0.1862, 0.0438, 0.6504]], "relaxed_in": "r²SCAN", "starting_structure": "a guess, made by putting other elements into another crystal's structure, and relaxing or resizing it with learned potentials"}, "ground_state": {"method": "r²SCAN", "program": "our DFT code", "energy_above_hull_meV_per_atom": 0, "magnetic_order": "none"}, "run_times": {"this_property": ["Our DFT code, r²SCAN single point with Bader charges (28 atoms, 90 k-points): 5 s on 16 vCPUs (AMD EPYC)."]}}